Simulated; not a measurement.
{"material": "I4/mcm CuAl₂(110) on R-3m GaGeTe(0001)", "family": "metals on semiconductors and insulators", "design": {"substrate": "GaGeTe", "film": "CuAl2", "fit": 1}, "method": "One abrupt interface between two stoichiometric slabs in vacuum, at 0 K, with the film strained to the substrate. Indices are on the axes of each space group's standard setting. Each crystal was relaxed beforehand in r²SCAN+rVV10 in VASP. The learned potential PET-MAD ranked its faces and endings, and with D3 chose the arrangement, and but for magnetic metals and some other magnets set the film's thinning and inner displacements and each slab's far face, which DFT holds as they are. r²SCAN+rVV10 in our DFT code (PAW, 480 eV, dipole correction) relaxed up to 6 Å on each side of the interface, and the same atoms of each slab alone, for up to three pairs of endings. The values are those of the pair with the highest work of separation less the cost of its two cuts, which is the potential's less what the bare slabs gain in DFT. Band edges are those of the unstrained bulk crystals in HSE06, plus any spin–orbit shift from r²SCAN in VASP, lined up by the atoms' potentials in each slab's middle, and followed to the interface along any field there.", "check_against_measurements": {"summary": "The barriers were compared with published measurements on 249 pairs, whatever face was measured and with a pair's two barriers related by its measured gap, and were 0.45 eV off for electrons and 0.53 for holes (root mean square), with the largest misses on wide gaps. Their differences between two substrates under one metal beat predicting none, though for electrons only narrowly without the gaps of over 5 eV, but those between two metals on one substrate didn't: they were 0.44 eV off against 0.38, though 70% of those measured at 0.2 eV or more had the right sign. The works were compared with those of 62 pairs, mostly from liquid drops on ceramics or glass and then raised by 28% (the median by which the solid metals' calculated surface energies exceed their liquids' measured surface tensions), and were 0.76 J/m² too high on average, most of all on nitrides, SiC and diamond, and their differences were worse than predicting none (1.04 against 0.54 J/m²). The dipole is unchecked. Where two metals' barriers were calculated to differ by 0.65 eV or more, the measured difference was typically a third of that, so a ranking of metals is the calculation's, and may not hold in real contacts. The 25 electron barriers that were calculated at 0.6 eV or less, with 1.5 eV or more for holes, were 0.5 eV too low on average. About a fifth of the library was added after this comparison: most of its magnets, ordered alloys and semimetals, every crystal of over 24 atoms, and those with Pr, Nd or a noble gas. Eleven electron barriers with those metals, seven of them Cr's, were then 0.77 eV off, or 0.43 without Cr on BN, which was 2.2 eV too low. Three more were stopped unfinished.", "properties": {"electron barrier": {"bar": "missed, with an error in a change of substrate of 0.63 eV, against a bar of 0.40 and 1.31 for predicting no change", "least_change_taken_as_resolved": "0.65 eV"}, "hole barrier": {"bar": "missed, with an error in a change of substrate of 0.80 eV, against a bar of 0.40 and 1.71 for predicting no change", "least_change_taken_as_resolved": "0.8 eV"}}, "failed": {"a barrier's change between two metals on one substrate": "an error of 0.44 eV, against a bar of 0.40 and 0.38 for predicting no change", "work of separation": "an error in a change of 1.04 J/m², against a bar of 0.45 and 0.54 for predicting no change"}}, "known_limit": "Against measurements of liquid metals on crystals with a gap, this method's works of separation did worse than predicting no change. They are those of ideal, clean faces, and can be many times the measured ones, above all on diamond, SiC and nitrides. Our DFT code often warns that a k-mesh, which is shifted off Γ, lacks the crystal's symmetry. For 107 bulk crystals with that warning, the HSE06 gaps were within 0.1 eV of VASP's. Its effect on the slabs is untested.", "warnings": ["Spin–orbit coupling may close or invert GaGeTe's gap, which these edges don't allow for, so they may be out by a few tenths of an eV.", "Nothing tests whether the two crystals would react, or whether this interface could be grown. Other faces, endings or oxygen contents can give very different values."], "caution": "Some of these results are doubtful; see the notes after them.", "substrate": {"formula": "GaGeTe", "space_group": "R-3m", "lattice_lengths_A": [4.054, 4.054, 35.182], "face": "(0001)", "cells_in_the_ending": 1, "outer_planes_before_relaxing": "Te, Ga at 1.3 Å", "hse06_gap_eV": 0.8, "r2scan_rvv10_gap_without_spin_orbit_coupling_eV": 0.51, "spin_orbit_coupling_included": true, "bare_ionisation_energy_eV": 4.62, "bare_electron_affinity_eV": 3.82}, "film": {"formula": "CuAl2", "space_group": "I4/mcm", "lattice_lengths_A": [5.99, 5.99, 4.791], "face": "(110)", "cells_in_the_ending": 1, "outer_planes_before_relaxing": "Al, Cu₂ at 0.8 Å, Al at 1.5 Å, Al₂ at 2.9 Å", "note": "The lattice lengths are the unstrained crystal's, and the bare levels the strained film's.", "bare_work_function_eV": 4.34}, "fit": "3 cells of CuAl₂(110) on 4 of GaGeTe(0001), with [1-1-3] along [1-210], in 56.9 Å² and 102 atoms; the film is strained by −2.3% and −4.3% in the plane and +2.7% along its normal", "values": {"electron_barrier_eV": 0.24, "hole_barrier_eV": 0.56, "work_of_separation_J_per_m2": 0.39, "shortest_distance_across_A": 2.8, "interface_dipole_eV": 0.28}, "standard_errors": {"electron_barrier_eV": 0.2, "hole_barrier_eV": 0.2, "interface_dipole_eV": 0.2}, "definitions": {"electron_barrier_eV": "The substrate's conduction edge less the Fermi level.", "hole_barrier_eV": "The Fermi level less the substrate's valence edge.", "work_of_separation_J_per_m2": "The energy to part the interface into two relaxed slabs, with the film still strained.", "shortest_distance_across_A": "The shortest distance between an atom of the substrate and one of the film.", "interface_dipole_eV": "How far joining raises the film's levels against the substrate's, from where a common vacuum level puts them.", "standard_errors": "Rough allowances for tied endings, a field in a slab, charge in r²SCAN's bands or a semimetal's gap on the k-mesh. They aren't statistical, and leave out the method's own error."}, "search": ["the learned potential PET-MAD, with D3's dispersion, relaxed 32 placings of 2 pairs of endings, and has a work of separation of 0.54 J/m² for this one", "GaGeTe ends, before relaxing and in one cell of its face, in Te, Ga at 1.3 Å", "CuAl₂ ends, before relaxing and in one cell of its face, in Al, Cu₂ at 0.8 Å, Al at 1.5 Å, Al₂ at 2.9 Å"], "other_endings": ["in the same DFT with CuAl₂ ending in Al₂, Al at 1.3 Å, Cu₂ at 2.1 Å, Al at 2.9 Å, which ranks 0.11 J/m² behind: electron barrier 0.33 eV, hole barrier 0.47 eV, dipole +0.28 eV and work of separation 0.30 J/m² (its joined cell's furthest atom, of Al, moved 0.28 Å)"], "bonding": "shortest distance across 2.80 Å (Al–Te, the film's atom first); contacts within 1.17 times their covalent radii and 0.7 Å of both atoms' shortest: Al–Te 1.8 per nm² at 2.80 Å", "structure": {"cell_A": [[8.108, 0.0, 0.0], [-4.054, 7.022, 0.0], [0.0, 0.0, 48.0]], "symbols": "Te Ga Ge Ge Ga Te Te Ga Ge Ge Ga Te Te Ga Ge Ge Ga Te Te Ga Ge Ge Ga Te Te Ga Ge Ge Ga Te Te Ga Ge Ge Ga Te Te Ga Ge Ge Ga Te Te Ga Ge Ge Ga Te Al Al Al Cu Cu Al Al Al Al Cu Cu Al Al Al Al Cu Cu Al Al Al Al Cu Cu Al Al Al Al Cu Cu Al Al Al Al Cu Cu Al Al Al Al Cu Cu Al Al Al Al Cu Cu Al Al Al Al Cu Cu Al", "substrate_atoms": 48, "positions_from_the_learned_potential_A": [[0.01, 0.0, 6.97], [2.03, 1.17, 8.22], [2.03, 1.17, 10.65], [0.0, 2.34, 11.46], [-0.0, 2.34, 13.88], [2.03, 3.51, 15.14], [0.0, 2.34, 18.71], [-2.03, 3.51, 19.97], [2.03, 3.51, 22.39], [2.03, 1.17, 23.2], [2.1, 1.13, 25.63], [0.0, 2.35, 26.77], [-2.02, 3.51, 6.97], [0.01, 4.68, 8.22], [0.0, 4.68, 10.65], [-2.03, 5.85, 11.46], [-2.03, 5.85, 13.88], [-0.0, 7.02, 15.14], [-2.03, 5.85, 18.71], [-4.05, 7.02, 19.97], [-0.0, 7.02, 22.39], [-0.0, 4.69, 23.2], [-0.01, 4.77, 25.63], [-2.03, 5.86, 26.99], [4.06, 0.0, 6.97], [6.09, 1.17, 8.22], [6.08, 1.17, 10.65], [4.05, 2.34, 11.46], [4.05, 2.34, 13.88], [6.08, 3.51, 15.14], [4.05, 2.34, 18.71], [2.03, 3.51, 19.97], [6.08, 3.51, 22.39], [6.08, 1.17, 23.2], [6.0, 1.14, 25.63], [4.05, 2.35, 26.98], [2.03, 3.51, 6.97], [4.06, 4.68, 8.22], [4.05, 4.68, 10.65], [2.03, 5.85, 11.46], [2.03, 5.85, 13.88], [4.05, 7.02, 15.14], [2.03, 5.85, 18.71], [-0.0, 7.02, 19.97], [4.05, 7.02, 22.39], [4.05, 4.68, 23.2], [4.06, 4.69, 25.64], [2.03, 5.85, 26.98], [0.7, 5.89, 41.03], [3.41, 1.2, 41.03], [6.11, 1.2, 39.83], [0.03, 4.72, 38.84], [2.05, 5.89, 38.84], [4.08, 0.04, 38.07], [6.77, 0.07, 36.69], [5.45, 2.35, 36.69], [4.09, 0.03, 35.37], [2.06, 5.89, 34.51], [0.04, 4.72, 34.56], [6.12, 1.21, 33.65], [0.7, 5.9, 32.37], [3.42, 1.19, 32.37], [6.1, 1.19, 30.93], [4.08, 2.37, 30.1], [-1.98, 3.52, 30.27], [-0.05, 7.01, 29.66], [0.7, 1.21, 41.03], [-0.65, 3.54, 41.03], [2.05, 3.55, 39.83], [0.03, 0.04, 38.84], [2.05, 1.21, 38.84], [0.02, 2.38, 38.07], [2.71, 2.41, 36.69], [1.4, 4.69, 36.69], [0.03, 2.38, 35.37], [2.06, 1.21, 34.56], [0.03, 0.04, 34.55], [2.05, 3.54, 33.66], [0.69, 1.22, 32.42], [-0.64, 3.53, 32.42], [2.06, 3.54, 30.95], [0.03, 4.68, 30.28], [2.05, 5.88, 30.12], [0.03, 2.37, 29.53], [4.75, 3.55, 41.03], [3.41, 5.88, 41.03], [-2.0, 5.89, 39.83], [4.08, 2.38, 38.84], [-2.0, 3.55, 38.84], [4.08, 4.72, 38.07], [-1.34, 4.75, 36.69], [1.4, 0.01, 36.69], [4.09, 4.72, 35.37], [-2.0, 3.54, 34.56], [4.09, 2.38, 34.51], [-1.99, 5.89, 33.75], [4.75, 3.56, 32.37], [3.42, 5.86, 32.37], [-2.0, 5.88, 31.08], [0.03, 0.05, 30.27], [2.04, 1.21, 30.29], [4.15, 4.75, 29.7]], "relaxed_positions_A": [[0.01, 0.0, 6.97], [2.03, 1.17, 8.22], [2.03, 1.17, 10.65], [0.0, 2.34, 11.46], [0.0, 2.34, 13.88], [2.03, 3.51, 15.14], [0.0, 2.34, 18.71], [-2.03, 3.51, 19.97], [2.03, 3.51, 22.39], [2.02, 1.17, 23.18], [2.1, 1.11, 25.61], [0.02, 2.35, 26.75], [-2.02, 3.51, 6.97], [0.01, 4.68, 8.22], [0.0, 4.68, 10.65], [-2.03, 5.85, 11.46], [-2.03, 5.85, 13.88], [0.0, 7.02, 15.14], [-2.03, 5.85, 18.71], [-4.05, 7.02, 19.97], [0.0, 7.02, 22.39], [-0.01, 4.69, 23.19], [-0.02, 4.77, 25.61], [-2.03, 5.86, 26.98], [4.06, 0.0, 6.97], [6.09, 1.17, 8.22], [6.08, 1.17, 10.65], [4.05, 2.34, 11.46], [4.05, 2.34, 13.88], [6.08, 3.51, 15.14], [4.05, 2.34, 18.71], [2.03, 3.51, 19.97], [6.08, 3.51, 22.39], [6.08, 1.17, 23.18], [6.02, 1.15, 25.61], [4.05, 2.36, 26.92], [2.03, 3.51, 6.97], [4.06, 4.68, 8.22], [4.05, 4.68, 10.65], [2.03, 5.85, 11.46], [2.03, 5.85, 13.88], [4.05, 7.02, 15.14], [2.03, 5.85, 18.71], [0.0, 7.02, 19.97], [4.05, 7.02, 22.39], [4.05, 4.68, 23.17], [4.09, 4.7, 25.59], [2.04, 5.85, 26.89], [0.69, 5.88, 41.18], [3.4, 1.19, 41.18], [6.1, 1.19, 39.98], [0.02, 4.71, 38.99], [2.05, 5.88, 38.99], [4.07, 0.02, 38.22], [6.76, 0.05, 36.84], [5.45, 2.34, 36.84], [4.08, 0.02, 35.52], [2.06, 5.88, 34.64], [0.03, 4.71, 34.67], [6.12, 1.2, 33.8], [0.69, 5.89, 32.46], [3.41, 1.17, 32.46], [6.1, 1.19, 31.06], [4.08, 2.36, 30.23], [-1.99, 3.53, 30.32], [-0.03, 7.0, 29.65], [0.69, 1.2, 41.18], [-0.65, 3.53, 41.18], [2.05, 3.53, 39.98], [0.02, 0.03, 38.99], [2.05, 1.2, 38.99], [0.02, 2.37, 38.22], [2.71, 2.4, 36.84], [1.39, 4.68, 36.84], [0.03, 2.36, 35.52], [2.06, 1.19, 34.67], [0.02, 0.02, 34.67], [2.05, 3.53, 33.82], [0.69, 1.22, 32.5], [-0.64, 3.51, 32.5], [2.06, 3.53, 31.07], [0.03, 4.69, 30.33], [2.05, 5.87, 30.27], [0.03, 2.36, 29.55], [4.75, 3.54, 41.18], [3.4, 5.87, 41.18], [-2.01, 5.87, 39.98], [4.08, 2.37, 38.99], [-2.0, 3.54, 38.99], [4.07, 4.71, 38.22], [-1.34, 4.74, 36.84], [1.39, -0.0, 36.84], [4.08, 4.7, 35.52], [-2.0, 3.53, 34.67], [4.08, 2.36, 34.64], [-2.0, 5.88, 33.85], [4.75, 3.55, 32.45], [3.42, 5.85, 32.46], [-2.0, 5.87, 31.16], [0.03, 0.04, 30.32], [2.04, 1.2, 30.33], [4.14, 4.74, 29.68]], "largest_force_eV_per_A": 0.028}, "notes_on_the_results": {"warnings": ["The Fermi level has reached r²SCAN's own conduction band, whose carriers hold it back, so the barriers are less sure. The edges are read just behind the relaxed atoms."]}, "run_times": ["structure search with the learned potential PET-MAD and D3 (102 atoms): 150 s on 16 vCPUs (AMD EPYC).", "r²SCAN+rVV10 potentials and edges of a bulk crystal in our DFT code (6 atoms): 5 s on 16 vCPUs (AMD EPYC).", "HSE06 band edges of a bulk crystal in our DFT code (6 atoms): 15 s on 16 vCPUs (AMD EPYC).", "r²SCAN+rVV10 relaxation of a slab in our DFT code, 5 runs (48 to 102 atoms): 46 to 396 s each on 16 vCPUs (AMD EPYC, Intel Xeon).", "r²SCAN+rVV10 single point of a slab in our DFT code, 5 runs (48 to 102 atoms): 53 to 360 s each on 16 vCPUs (AMD EPYC, Intel Xeon)."]}